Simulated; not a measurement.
{"formula": "Sr3Zn2Sn3", "space_group": "Cmcm", "property": "plasma frequency and Fermi velocity", "method": {"name": "r²SCAN", "program": "The DFT code and BoltzTraP2 26.3.1", "known_error": "In our tests on 28 metals, its plasma frequencies missed the measured ones by 13% in the median and were mostly too high, most of all in the magnets Fe and FeSn, at 1.7 and 2.6 times the measured."}, "notes": ["BoltzTraP2 interpolated the bands from 603 irreducible k-points. The sums over the Fermi surface are at 300 K, without spin–orbit coupling. The plasma frequency is Drude's, unscreened. All electrons are taken to have one mean free path λ, which isn't calculated. Correlations that make electrons heavier are left out."], "caution": "Some of these results are doubtful; see the notes after them.", "values": {"plasma_frequency_eV": 1.14, "rms_fermi_velocity_1e5_m_per_s": 4.09, "resistivity_times_mean_free_path_1e-16_ohm_m2": 179, "lowest_plasma_frequency_eV": 0.87, "highest_plasma_frequency_eV": 1.51, "resistivity_times_mean_free_path_along_best_axis_1e-16_ohm_m2": 118, "resistivity_times_mean_free_path_along_worst_axis_1e-16_ohm_m2": 261}, "structure": {"cell": {"a": 4.926, "b": 11.524, "c": 16.013}, "sites": [["Sr", "4c", 0, 0.1284, 0.25], ["Sr", "8f", 0, 0.4074, 0.109], ["Zn", "8f", 0, 0.2891, 0.5962], ["Sn", "4c", 0, 0.8265, 0.25], ["Sn", "8f", 0, 0.1192, 0.0356]], "relaxed_in": "r²SCAN", "starting_structure": "a guess, made by putting other elements into a known structure and scaling its cell"}, "ground_state": {"method": "r²SCAN", "program": "dft", "energy_above_hull_meV_per_atom": 49, "magnetic_order": "none"}, "notes_on_the_results": {"notes": ["The plasma frequency is 1.51 eV along a, 0.94 along b and 0.87 along c, with a root mean square of 1.14. On their own k-mesh, these sums have 0.085 states per eV and atom at the Fermi level.", "The resistivity times λ is 118 × 10⁻¹⁶ Ω m² along a, 223 along b and 261 along c, with a harmonic mean of 179.", "In this method it has few carriers, whose number rests on a slight overlap of the bands, so these figures are only rough."]}, "run_times": {"this_property": ["r²SCAN single point with band energies, 7 runs (16 atoms, 120 k-points): from 20 s (bands at 42 k-points) to 87 s (bands at 320 k-points) on 16 vCPUs (Intel Xeon), summing to 7.3 min.", "BoltzTraP2, band interpolation and Boltzmann transport, 4 runs (16 atoms): from 3 s (7 bands, 42 irreducible k-points) to 5 s (8 bands, 603 irreducible k-points) on 4 vCPUs (AMD EPYC), summing to 14 s.", "Together these used 2.0 vCPU-hours."]}}